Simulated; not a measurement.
{"series": "Wet etching by F⁻ with NH₄⁺, with 3 further water molecules: MH₂(OH)–M′H₃", "what_changes": "the elements M and M′", "about": "These values are gathered from the members' own records, and the series may have further members that aren't given here. A pair of members is compared in the methods that have both. The methods disagree on it if two put it in opposite orders, each by more than any stated margin, and it's otherwise too close to tell if one is within that margin. Signs are counted likewise. A percentage is null where the mean size is within the margin. Agreement between methods doesn't show that they're right.", "quantities": [{"quantity": "the free-energy barrier at 25 °C, in kJ/mol, as the largest rise from the separate reactants, their complex or an intermediate", "methods_and_checks": ["Each cluster is a free molecule, whose name gives the bond that breaks after a dash, or as atoms 1 and 2 of its SMILES, and one step's rate isn't a film's etch rate. The functionals' values are def2-TZVPD single points by PySCF 2.15.1, in SMD water unless another continuum is named, on B3LYP-D4's structures, which a learned potential proposed, and with B3LYP-D4's vibrations. Any CCSD(T) is Psi4 1.11's DLPNO, with MP2's correction to the basis limit and ωB97M-V's solvation. The separate reactants are the cluster alone, and the etchant with its waters, each at 1 mol/L but for water, which is pure. Every method's barrier is along the path whose top is the lowest found by ωB97M-V, though it may start from a minimum beside that path, and every method's highest free energy is on that same path, which needn't be the lowest by the other methods. These calculations missed their check against measurements. ωB97M-V's barriers are 13 kJ/mol (17%) off on average for molecules in water, and order 49 of 53 clearly different pairs rightly, but its differences are about as far off as the measured ones are large. Against films' etch rates it's 27 kJ/mol (30%) off for Si, Ge and their compounds, and 44 (54%) too low for metals' oxides. It orders only 24 of 35 clear pairs of films rightly, and wrongly makes nitride faster than silica in dilute HF, and Ge slower than Si in H₂O₂.", "The etchant's parts start together, and the cost of bringing them together from a dilute bath is left out."], "members": [{"member": "SiH₂(OH)–SiH₃", "note": "Associative. Its zero leaves out the coming together of F⁻ and NH₄⁺ from a dilute bath, whose free energy is −6 kJ/mol by ωB97M-V at 1 mol/L, from three waters round each.", "ωB97M-V": 67.7, "PBE0-D3(BJ)": 69.1, "r²SCAN-D4": 67.3, "LC-ωPBE-D3(BJ)": 89.0, "CCSD(T)": 77.9, "ωB97M-V in C-PCM": 58.7}, {"member": "SiH₂(OH)–GeH₃", "note": "Associative. Its zero leaves out the coming together of F⁻ and NH₄⁺ from a dilute bath, whose free energy is −6 kJ/mol by ωB97M-V at 1 mol/L, from three waters round each.", "ωB97M-V": 49.4, "PBE0-D3(BJ)": 52.0, "r²SCAN-D4": 49.9, "LC-ωPBE-D3(BJ)": 73.9, "ωB97M-V in C-PCM": 45.1}, {"member": "GeH₂(OH)–SiH₃", "note": "Associative. Its zero leaves out the coming together of F⁻ and NH₄⁺ from a dilute bath, whose free energy is −6 kJ/mol by ωB97M-V at 1 mol/L, from three waters round each.", "ωB97M-V": 146.9, "PBE0-D3(BJ)": 144.4, "r²SCAN-D4": 146.6, "LC-ωPBE-D3(BJ)": 165.6, "ωB97M-V in C-PCM": 141.9}, {"member": "GeH₂(OH)–GeH₃", "note": "Associative. Its zero leaves out the coming together of F⁻ and NH₄⁺ from a dilute bath, whose free energy is −6 kJ/mol by ωB97M-V at 1 mol/L, from three waters round each.", "ωB97M-V": 137.6, "PBE0-D3(BJ)": 129.4, "r²SCAN-D4": 128.0, "LC-ωPBE-D3(BJ)": 149.9, "ωB97M-V in C-PCM": 124.0}], "agreement": {"margin": 4.0, "all methods": {"on_each_member's_sign": {"agree": 4, "disagree": 0}, "on_each_pair's_order": {"agree": 6, "disagree": 0}}, "PBE0-D3(BJ) against ωB97M-V": {"on_each_member's_sign": {"agree": 4, "disagree": 0}, "on_each_pair's_order": {"agree": 6, "disagree": 0}, "mean_difference": -1.67, "mean_absolute_difference_as_percent_of_the_mean_size": 3.7, "mean_absolute_difference_in_changes_between_members_as_percent_of_their_mean_size": 10.0}, "r²SCAN-D4 against ωB97M-V": {"on_each_member's_sign": {"agree": 4, "disagree": 0}, "on_each_pair's_order": {"agree": 6, "disagree": 0}, "mean_difference": -2.45, "mean_absolute_difference_as_percent_of_the_mean_size": 2.7, "mean_absolute_difference_in_changes_between_members_as_percent_of_their_mean_size": 8.4}, "LC-ωPBE-D3(BJ) against ωB97M-V": {"on_each_member's_sign": {"agree": 4, "disagree": 0}, "on_each_pair's_order": {"agree": 6, "disagree": 0}, "mean_difference": 19.2, "mean_absolute_difference_as_percent_of_the_mean_size": 19.1, "mean_absolute_difference_in_changes_between_members_as_percent_of_their_mean_size": 10.8}, "ωB97M-V in C-PCM against ωB97M-V": {"on_each_member's_sign": {"agree": 4, "disagree": 0}, "on_each_pair's_order": {"agree": 6, "disagree": 0}, "mean_difference": -7.97, "mean_absolute_difference_as_percent_of_the_mean_size": 7.9, "mean_absolute_difference_in_changes_between_members_as_percent_of_their_mean_size": 8.8}}}, {"quantity": "the path's highest free energy above the separate reactants at 25 °C, in kJ/mol", "methods_and_checks": ["Each cluster is a free molecule, whose name gives the bond that breaks after a dash, or as atoms 1 and 2 of its SMILES, and one step's rate isn't a film's etch rate. The functionals' values are def2-TZVPD single points by PySCF 2.15.1, in SMD water unless another continuum is named, on B3LYP-D4's structures, which a learned potential proposed, and with B3LYP-D4's vibrations. Any CCSD(T) is Psi4 1.11's DLPNO, with MP2's correction to the basis limit and ωB97M-V's solvation. The separate reactants are the cluster alone, and the etchant with its waters, each at 1 mol/L but for water, which is pure. Every method's barrier is along the path whose top is the lowest found by ωB97M-V, though it may start from a minimum beside that path, and every method's highest free energy is on that same path, which needn't be the lowest by the other methods. These calculations missed their check against measurements. ωB97M-V's barriers are 13 kJ/mol (17%) off on average for molecules in water, and order 49 of 53 clearly different pairs rightly, but its differences are about as far off as the measured ones are large. Against films' etch rates it's 27 kJ/mol (30%) off for Si, Ge and their compounds, and 44 (54%) too low for metals' oxides. It orders only 24 of 35 clear pairs of films rightly, and wrongly makes nitride faster than silica in dilute HF, and Ge slower than Si in H₂O₂.", "The etchant's parts start together, and the cost of bringing them together from a dilute bath is left out."], "members": [{"member": "SiH₂(OH)–SiH₃", "ωB97M-V": 67.7, "PBE0-D3(BJ)": 69.1, "r²SCAN-D4": 67.3, "LC-ωPBE-D3(BJ)": 89.0, "CCSD(T)": 77.9, "ωB97M-V in C-PCM": 58.7}, {"member": "SiH₂(OH)–GeH₃", "ωB97M-V": 49.4, "PBE0-D3(BJ)": 52.0, "r²SCAN-D4": 49.9, "LC-ωPBE-D3(BJ)": 73.9, "ωB97M-V in C-PCM": 45.1}, {"member": "GeH₂(OH)–SiH₃", "ωB97M-V": 146.9, "PBE0-D3(BJ)": 144.4, "r²SCAN-D4": 146.6, "LC-ωPBE-D3(BJ)": 165.6, "ωB97M-V in C-PCM": 141.9}, {"member": "GeH₂(OH)–GeH₃", "ωB97M-V": 137.6, "PBE0-D3(BJ)": 129.4, "r²SCAN-D4": 128.0, "LC-ωPBE-D3(BJ)": 149.9, "ωB97M-V in C-PCM": 124.0}], "agreement": {"margin": 4.0, "all methods": {"on_each_member's_sign": {"agree": 4, "disagree": 0}, "on_each_pair's_order": {"agree": 6, "disagree": 0}}, "PBE0-D3(BJ) against ωB97M-V": {"on_each_member's_sign": {"agree": 4, "disagree": 0}, "on_each_pair's_order": {"agree": 6, "disagree": 0}, "mean_difference": -1.67, "mean_absolute_difference_as_percent_of_the_mean_size": 3.7, "mean_absolute_difference_in_changes_between_members_as_percent_of_their_mean_size": 10.0}, "r²SCAN-D4 against ωB97M-V": {"on_each_member's_sign": {"agree": 4, "disagree": 0}, "on_each_pair's_order": {"agree": 6, "disagree": 0}, "mean_difference": -2.45, "mean_absolute_difference_as_percent_of_the_mean_size": 2.7, "mean_absolute_difference_in_changes_between_members_as_percent_of_their_mean_size": 8.4}, "LC-ωPBE-D3(BJ) against ωB97M-V": {"on_each_member's_sign": {"agree": 4, "disagree": 0}, "on_each_pair's_order": {"agree": 6, "disagree": 0}, "mean_difference": 19.2, "mean_absolute_difference_as_percent_of_the_mean_size": 19.1, "mean_absolute_difference_in_changes_between_members_as_percent_of_their_mean_size": 10.8}, "ωB97M-V in C-PCM against ωB97M-V": {"on_each_member's_sign": {"agree": 4, "disagree": 0}, "on_each_pair's_order": {"agree": 6, "disagree": 0}, "mean_difference": -7.97, "mean_absolute_difference_as_percent_of_the_mean_size": 7.9, "mean_absolute_difference_in_changes_between_members_as_percent_of_their_mean_size": 8.8}}}]}